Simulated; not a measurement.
{"capacitor": "A film of tetragonal (P4mm) BaTiO₃ (001), 17 cation planes thick, ending in TiO₂, at the polar bulk's lattice, between TiN(001) electrodes", "method": "Plane-wave PAW r²SCAN+rVV10 and HSE06 in VASP, in a shorted, periodic stack, from interfaces that the learned potential PET-MAD proposed.", "no_result": "The electrons didn't reach self-consistency. ", "run_times": ["search for an interface's structure with the learned potential PET-MAD, 2 runs (38 atoms): 31 s each on 8 vCPUs (Intel Xeon).", "first relaxation of a capacitor with the learned potential PET-MAD (63 atoms): 14 s on 8 vCPUs (Intel Xeon).", "PBEsol single points of a capacitor, and of a crystal that repeats its film's middle, in Quantum ESPRESSO (63 atoms): 529 s on 32 vCPUs (AMD EPYC)."]}